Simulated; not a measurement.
{"title": "Diffusion of Li through TiC, as an interstitial", "series": ["Guests in TiC, between the sites", "Li in conducting carbides, between the sites"], "method": "Plane-wave PAW DFT in our DFT code, in a neutral periodic cell of the ideal crystal, of fixed size, at 0 K, with no zero-point energy or spin–orbit coupling. The learned potential PET-OMat-S 1.0 proposed starting structures, and gives none of the values. r²SCAN relaxed them with quicker settings: a 2×2×2 k-mesh, a smearing of 0.2 eV, coarser grids, larger cores for a host's late metals, and plane waves that fade out around 390 eV. r²SCAN's energies are single points at those structures, on a 6×6×6 mesh (interpolated from a coarser one) with that cutoff at 390 eV and a search for lower electronic and magnetic states, and are extrapolated from a smearing of 0.1 eV to none. PBEsol, RPBE and optB86b-vdW gave single points on the coarse mesh, with spin only where r²SCAN has moments and with those structures stretched to each one's own lattice, and take r²SCAN's correction for the mesh.", "search": "The potential found 6 forms and tried 36 paths between them. r²SCAN then made 10 relaxations, screened the saddles that could matter by single points, and made 1 climbing-image elastic band, from bent starts. No saddle's vibrations were calculated. The search lets the guest push out a host atom that stays near, but adds no other defect to the ideal crystal. This is diffusion through the perfect lattice, while in a real film grain boundaries are often much faster.", "definitions": "The migration barrier is the highest saddle of the lowest path found on which the guest can travel without end, over the defect's lowest form. The highest saddle over the guest's own element is the solution energy plus the barrier. The guest comes from body-centred cubic Li. The host's formation energy takes its carbon from diamond. A relaxation volume is by how much the defect would swell a free crystal, and directions are on the conventional cell's three axes.", "known_errors": "Interstitials' barriers in compounds haven't been checked against measurements. In tests, a final mesh 1.6 times as dense moved 9 barriers by 0.01 eV on average (0.4% of their size, and 0.03 eV at most), and 21 vacancies' formation energies by 0.03 eV on average (1.4% of their size, and 0.13 eV at most). Cells of twice the size moved 14 barriers by 0.09 eV on average (3.0% of their size, and 0.39 eV at most), and 12 vacancies' formation energies by 0.07 eV on average (2.3% of their size, and 0.29 eV at most). VASP in our DFT code's place moved 7 barriers by 0.01 eV on average (0.3% of their size, and 0.02 eV at most), and 4 vacancies' formation energies by 0.01 eV on average (0.3% of their size, and 0.02 eV at most). The search can miss a lower path or form. Of 53 routes that a test searched again, twice as hard and with other potentials, 4 ended with a saddle or a resting form over 0.1 eV lower, and 2 with one that much higher, by up to 23% of the barrier. ", "host": {"name": "TiC", "structure": "rock salt", "space_group": "Fm-3m (225)", "r²SCAN lattice constants, Å": [4.328, 4.328, 4.328], "r²SCAN bulk modulus, GPa": 263, "supercell": "128 sites, at least 12.24 Å from their images", "formation energy, eV per atom": {"r²SCAN": -1.04, "PBEsol": -0.93, "RPBE": -0.88, "optB86b-vdW": -0.97}, "r²SCAN mean Bader charges, e": {"Ti": 1.79, "C": -1.79}, "r²SCAN chemical potentials, in eV from the pure elements'": {"Ti-rich (where C vacancies cost nothing)": {"Ti": -1.29, "C": -0.8}, "C-rich": {"Ti": -2.09, "C": 0.0}}}, "values": {"migration barrier, eV": {"r²SCAN": 1.56, "PBEsol": 1.55, "RPBE": 1.44, "optB86b-vdW": 1.53}, "solution energy, eV": {"r²SCAN": 3.76, "PBEsol": 3.87, "RPBE": 3.81, "optB86b-vdW": 3.8}, "highest saddle over the guest's own element, eV": {"r²SCAN": 5.32, "PBEsol": 5.42, "RPBE": 5.25, "optB86b-vdW": 5.33}, "directions": "That barrier is for travel in all three dimensions.", "agreement": "r²SCAN, PBEsol, RPBE and optB86b-vdW put the migration barrier from 1.44 to 1.56 eV, a spread of 8% of r²SCAN's value."}, "rates": {"about": "Each is log₁₀ of a rate in s⁻¹, as ν exp(−E/kT) with that functional's energy. ν is 15 THz, the frequency in a sine-shaped well of the limiting hop's r²SCAN height, length and mass. That leaves out the entropy and the number of equivalent hops, which can add two or more decades, and an error of 0.1 eV is 0.75 decades at 400 °C.", "one interstitial's passages over the highest saddle": {"100 °C": {"r²SCAN": -7.9, "PBEsol": -7.8, "RPBE": -6.3, "optB86b-vdW": -7.5}, "400 °C": {"r²SCAN": 1.5, "PBEsol": 1.6, "RPBE": 2.4, "optB86b-vdW": 1.7}, "800 °C": {"r²SCAN": 5.8, "PBEsol": 5.9, "RPBE": 6.4, "optB86b-vdW": 6.0}}}, "the lowest form, in r²SCAN": {"form": "The guest lies off the sites, 1.87 Å from the nearest.", "guest's nearest atoms' distances, Å": {"C": [1.89, 1.89, 1.89, 1.9], "Ti": [2.06, 2.06, 2.06, 2.06]}, "guest's Bader charge, e": 0.76, "guest's Bader volume, Å³": 2.0, "guest's moment, μB": 0.0, "relaxation volume, Å³": 8.4, "atoms around the guest (x y z from it, Å)": "C -1.09 1.09 1.09; C 1.09 1.09 -1.09; C 1.09 -1.09 1.09; C -1.09 -1.09 -1.09; Ti 1.19 1.19 1.19; Ti -1.19 -1.19 1.19; Ti -1.19 1.19 -1.19; Ti 1.19 -1.19 -1.19"}, "the highest saddle, in r²SCAN": {"on a hop in which": "the guest moves 2.16 Å", "guest's nearest atoms' distances, Å": {"C": [1.73, 1.73], "Ti": [1.91, 1.91]}, "guest's Bader charge, e": 0.78, "guest's Bader volume, Å³": 2.1, "guest's moment, μB": 0.0, "relaxation volume, Å³": 10.7, "atoms around the guest (x y z from it, Å)": "C -1.22 1.23 0.00; C 1.23 -1.22 0.00; Ti -1.35 -1.35 0.00; Ti 1.35 1.35 0.00; C -1.10 -1.10 -2.11; C 1.10 1.10 2.11; C -1.10 -1.10 2.11; C 1.10 1.10 -2.11; Ti -1.10 1.10 -2.12; Ti -1.09 1.10 2.12; Ti 1.10 -1.10 -2.12; Ti 1.10 -1.10 2.12; Ti -3.29 1.10 0.00; Ti -1.10 3.29 0.00; Ti 1.10 -3.29 0.00; Ti 3.29 -1.10 0.00"}, "path": {"about": "Energies here are r²SCAN's with the quicker settings, over form A, which is the lowest with the final ones. These hops can be repeated without end, and each round advances the guest by 1.53 Å along [0 1 -1] on average.", "forms": {"A": {"energy, eV": 0.0, "form": "The guest lies off the sites, 1.87 Å from the nearest."}}, "hops": [{"from": "A", "to": "A", "in which": "the guest moves 2.16 Å", "top, eV": 1.53}]}, "run_times": ["r²SCAN relaxation of the perfect supercell, in our DFT code (128 atoms): 61 s on 16 vCPUs (AMD EPYC).", "r²SCAN single points at the full cutoff, on the fine mesh with a search for lower electronic states, and on the coarse mesh, in our DFT code, 3 runs (128 to 129 atoms): 302 to 1,215 s each on 32 vCPUs (AMD EPYC, Intel Xeon).", "single points in PBEsol, RPBE, optB86b-vdW, in our DFT code, 2 runs (128 to 129 atoms): 114 to 362 s each on 8 vCPUs (AMD EPYC).", "relaxations of a reference crystal or molecule in each functional, in our DFT code, 8 runs (2 to 8 atoms): 4 to 13 s each on 8 vCPUs (AMD EPYC).", "a search for forms and paths with the learned potential PET-OMat-S 1.0, which only proposes structures (129 atoms): 492 s on 8 vCPUs (AMD EPYC).", "a stretch of the search for the lowest path, which is many r²SCAN relaxations and elastic bands, in our DFT code (129 atoms): 862 s on 16 vCPUs (AMD EPYC)."]}